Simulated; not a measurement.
{"series": "Pairs of C on a site of Si with a defect on a site of Si in 4H-SiC, at the charge +1", "what_changes": "the partner", "about": "These values are gathered from the members' own records, and the series may have further members that aren't given here. A pair of members is compared in the methods that have both. The methods disagree on it if two put it in opposite orders, each by more than any stated margin, and it's otherwise too close to tell if one is within that margin. Signs are counted likewise. A percentage is null where the mean size is within the margin. Agreement between methods doesn't show that they're right.", "quantities": [{"quantity": "the relaxation volume with the Fermi level tied to the conduction band's edge, in Å³", "methods_and_checks": ["Plane-wave PAW DFT, from supercells' stresses, with each method on its own lattice. Against measurements, and as a share of their mean size, HSE06 missed the volumes of 12 dopants in Si, Ge, GaAs and diamond by 20% on average, the pressure shifts of 16 levels in Si, Ge, GaAs and InP by 19%, and the traceless dipoles of 6 defects in Si and diamond by 26%, with every clear sign right. Most of those levels' shifts are largely the band's own. No other host was checked, and so no oxide or nitride."], "members": [{"member": "B on a site of Si", "HSE06": -12.6, "DD-r²SCAN": -12.1, "r²SCAN": -12.5}, {"member": "C on a site of Si", "HSE06": -15.3, "DD-r²SCAN": -14.8, "r²SCAN": -14.9}, {"member": "P on a site of Si", "HSE06": -12.3, "DD-r²SCAN": -11.8, "r²SCAN": -11.8}, {"member": "Sc on a site of Si", "HSE06": -0.1, "DD-r²SCAN": 0.3, "r²SCAN": 0.3}, {"member": "vanadium on a site of Si", "HSE06": -7.9, "DD-r²SCAN": -7.4, "r²SCAN": -7.3}], "agreement": {"margin": 0.7, "all methods": {"on_each_member's_sign": {"agree": 4, "disagree": 0, "too_close_to_tell": 1}, "on_each_pair's_order": {"agree": 9, "disagree": 0, "too_close_to_tell": 1}}, "DD-r²SCAN against HSE06": {"on_each_member's_sign": {"agree": 4, "disagree": 0, "too_close_to_tell": 1}, "on_each_pair's_order": {"agree": 9, "disagree": 0, "too_close_to_tell": 1}, "mean_difference": 0.48, "mean_absolute_difference_as_percent_of_the_mean_size": 5.0, "mean_absolute_difference_in_changes_between_members_as_percent_of_their_mean_size": 0.6}, "r²SCAN against HSE06": {"on_each_member's_sign": {"agree": 4, "disagree": 0, "too_close_to_tell": 1}, "on_each_pair's_order": {"agree": 9, "disagree": 0, "too_close_to_tell": 1}, "mean_difference": 0.4, "mean_absolute_difference_as_percent_of_the_mean_size": 4.1, "mean_absolute_difference_in_changes_between_members_as_percent_of_their_mean_size": 3.1}}}]}